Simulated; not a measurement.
{"material": "P4₂/mnm RuO₂(101) on I4₁/a BaWO₄(101)", "family": "metals on semiconductors and insulators", "design": {"substrate": "BaWO4", "film": "RuO2", "fit": 1}, "method": "One abrupt interface between two stoichiometric slabs in vacuum, at 0 K, with the film strained to the substrate. Indices are on the axes of each space group's standard setting. Each crystal was relaxed beforehand in r²SCAN+rVV10 in VASP. The learned potential PET-MAD ranked its faces and endings, and with D3 chose the arrangement, and but for magnetic metals and some other magnets set the film's thinning and inner displacements and each slab's far face, which DFT holds as they are. r²SCAN+rVV10 in our DFT code (PAW, 480 eV, dipole correction) relaxed up to 6 Å on each side of the interface, and the same atoms of each slab alone, for up to three pairs of endings. The values are those of the pair with the highest work of separation less the cost of its two cuts, which is the potential's less what the bare slabs gain in DFT. Band edges are those of the unstrained bulk crystals in HSE06, plus any spin–orbit shift from r²SCAN in VASP, lined up by the atoms' potentials in each slab's middle, and followed to the interface along any field there.", "check_against_measurements": {"summary": "The barriers were compared with published measurements on 249 pairs, whatever face was measured and with a pair's two barriers related by its measured gap, and were 0.45 eV off for electrons and 0.53 for holes (root mean square), with the largest misses on wide gaps. Their differences between two substrates under one metal beat predicting none, though for electrons only narrowly without the gaps of over 5 eV, but those between two metals on one substrate didn't: they were 0.44 eV off against 0.38, though 70% of those measured at 0.2 eV or more had the right sign. The works were compared with those of 62 pairs, mostly from liquid drops on ceramics or glass and then raised by 28% (the median by which the solid metals' calculated surface energies exceed their liquids' measured surface tensions), and were 0.76 J/m² too high on average, most of all on nitrides, SiC and diamond, and their differences were worse than predicting none (1.04 against 0.54 J/m²). The dipole is unchecked. Where two metals' barriers were calculated to differ by 0.65 eV or more, the measured difference was typically a third of that, so a ranking of metals is the calculation's, and may not hold in real contacts. The 25 electron barriers that were calculated at 0.6 eV or less, with 1.5 eV or more for holes, were 0.5 eV too low on average. About a fifth of the library was added after this comparison: most of its magnets, ordered alloys and semimetals, every crystal of over 24 atoms, and those with Pr, Nd or a noble gas. Eleven electron barriers with those metals, seven of them Cr's, were then 0.77 eV off, or 0.43 without Cr on BN, which was 2.2 eV too low. Three more were stopped unfinished.", "properties": {"electron barrier": {"bar": "missed, with an error in a change of substrate of 0.63 eV, against a bar of 0.40 and 1.31 for predicting no change", "least_change_taken_as_resolved": "0.65 eV"}, "hole barrier": {"bar": "missed, with an error in a change of substrate of 0.80 eV, against a bar of 0.40 and 1.71 for predicting no change", "least_change_taken_as_resolved": "0.8 eV"}}, "failed": {"a barrier's change between two metals on one substrate": "an error of 0.44 eV, against a bar of 0.40 and 0.38 for predicting no change", "work of separation": "an error in a change of 1.04 J/m², against a bar of 0.45 and 0.54 for predicting no change"}}, "known_limit": "Against measurements of liquid metals on crystals with a gap, this method's works of separation did worse than predicting no change. They are those of ideal, clean faces, and can be many times the measured ones, above all on diamond, SiC and nitrides. Our DFT code often warns that a k-mesh, which is shifted off Γ, lacks the crystal's symmetry. For 107 bulk crystals with that warning, the HSE06 gaps were within 0.1 eV of VASP's. Its effect on the slabs is untested.", "warnings": ["Nothing tests how far the two crystals would react in time, or whether this interface could be grown. Other faces, endings or oxygen contents can give very different values."], "substrate": {"formula": "BaWO4", "space_group": "I4_1/a", "lattice_lengths_A": [5.609, 5.609, 12.56], "face": "(101)", "cells_in_the_ending": 1, "outer_planes_before_relaxing": "BaO, O at 0.5 Å, O at 1.0 Å, WO at 1.4 Å", "on_the_relaxed_bare_face": "each element's outermost atom lies at a depth of 0.0 Å for O, 0.1 Å for Ba and 1.1 Å for W", "hse06_gap_eV": 6.22, "r2scan_rvv10_gap_without_spin_orbit_coupling_eV": 5.19, "spin_orbit_coupling_included": true, "bare_ionisation_energy_eV": 6.62, "bare_electron_affinity_eV": 0.41}, "film": {"formula": "RuO2", "space_group": "P4_2/mnm", "lattice_lengths_A": [4.469, 4.469, 3.11], "face": "(101)", "cells_in_the_ending": 1, "outer_planes_before_relaxing": "O₂, Ru₂ at 0.8 Å, O₂ at 1.6 Å, O₂ at 2.6 Å", "on_the_relaxed_bare_face": "each element's outermost atom lies at a depth of 0.0 Å for O and 0.7 Å for Ru", "note": "The lattice lengths are the unstrained crystal's, and the bare levels the strained film's.", "bare_work_function_eV": 5.28}, "fit": "3 cells of RuO₂(101) on 2 of BaWO₄(101), with [10-1] along [010], in 77.2 Å² and 186 atoms; the film is strained by +3.0% and +2.6% in the plane and −2.1% along its normal", "values": {"electron_barrier_eV": 2.89, "hole_barrier_eV": 3.33, "work_of_separation_J_per_m2": 0.71, "shortest_distance_across_A": 2.19, "interface_dipole_eV": 1.98}, "standard_errors": {}, "definitions": {"electron_barrier_eV": "The substrate's conduction edge less the Fermi level.", "hole_barrier_eV": "The Fermi level less the substrate's valence edge.", "work_of_separation_J_per_m2": "The energy to part the interface into two relaxed slabs, with the film still strained.", "shortest_distance_across_A": "The shortest distance between an atom of the substrate and one of the film.", "interface_dipole_eV": "How far joining raises the film's levels against the substrate's, from where a common vacuum level puts them."}, "search": ["the learned potential PET-MAD, with D3's dispersion, relaxed 32 placings, and has a work of separation of 0.72 J/m² for this one", "BaWO₄ ends, before relaxing and in one cell of its face, in BaO, O at 0.5 Å, O at 1.0 Å, WO at 1.4 Å", "RuO₂ ends, before relaxing and in one cell of its face, in O₂, Ru₂ at 0.8 Å, O₂ at 1.6 Å, O₂ at 2.6 Å"], "other_endings": [], "bonding": "shortest distance across 2.19 Å (Ru–O, the film's atom first); contacts within 1.17 times their covalent radii and 0.7 Å of both atoms' shortest: Ru–O 3.9 per nm² at 2.19–2.42 Å, O–Ba 5.2 per nm² at 2.59–2.78 Å", "structure": {"cell_A": [[5.609, 0.0, 0.0], [0.0, 13.756, 0.0], [0.0, 0.0, 46.08]], "symbols": "Ba O O O W O O W O O O Ba Ba O O O W O O W O O O Ba Ba O O O W O O W O O O Ba Ba O O O W O O W O O O Ba Ba O O O W O O W O O O Ba Ba O O O W O O W O O O Ba Ba O O O W O O W O O O Ba Ba O O O W O O W O O O Ba O O Ru Ru O O O O Ru Ru O O O O Ru Ru O O O O Ru Ru O O O O Ru Ru O O O O Ru Ru O O O O Ru Ru O O O O Ru Ru O O O O Ru Ru O O O O Ru Ru O O O O Ru Ru O O O O Ru Ru O O O O Ru Ru O O O O Ru Ru O O O O Ru Ru O O", "substrate_atoms": 96, "positions_from_the_learned_potential_A": [[2.88, 1.78, 7.09], [1.74, 6.6, 6.98], [3.43, 4.28, 7.32], [0.66, 3.11, 7.88], [2.85, 5.77, 8.08], [1.44, 13.74, 8.35], [4.27, 1.68, 9.29], [5.61, 2.86, 9.49], [2.08, 5.41, 9.66], [4.91, 4.32, 10.24], [1.31, 2.25, 10.54], [2.81, 13.74, 10.76], [2.8, 4.03, 12.04], [4.31, 1.78, 12.26], [3.52, 6.6, 12.55], [0.72, 5.56, 13.01], [0.0, 1.16, 13.32], [1.3, 2.37, 13.57], [4.31, 3.97, 14.36], [0.0, 5.17, 14.6], [4.89, 0.78, 14.91], [4.89, 6.61, 15.38], [1.3, 4.55, 15.67], [2.8, 2.3, 15.88], [2.8, 6.31, 17.16], [4.31, 4.07, 17.38], [0.72, 2.01, 17.67], [3.52, 0.96, 18.13], [0.0, 3.45, 18.44], [1.3, 4.65, 18.69], [4.31, 6.25, 19.48], [2.8, 0.58, 19.72], [4.89, 3.06, 20.03], [2.09, 2.02, 20.5], [1.3, 6.84, 20.79], [2.8, 4.59, 21.0], [5.56, 1.76, 22.3], [4.2, 6.34, 22.68], [0.64, 4.34, 22.64], [3.34, 3.08, 23.68], [0.06, 5.76, 23.54], [4.25, 13.62, 23.61], [1.03, 1.83, 24.8], [2.58, 2.61, 25.22], [5.26, 5.27, 25.18], [2.38, 4.07, 26.29], [3.54, 1.38, 26.02], [5.51, 13.34, 25.91], [0.08, 8.66, 7.09], [4.54, 13.47, 6.98], [0.62, 11.16, 7.32], [3.47, 9.98, 7.88], [0.04, 12.64, 8.08], [4.25, 6.87, 8.35], [1.47, 8.56, 9.29], [2.8, 9.73, 9.49], [4.88, 12.29, 9.66], [2.1, 11.19, 10.24], [4.11, 9.12, 10.54], [0.0, 6.86, 10.76], [0.0, 10.91, 12.04], [1.51, 8.66, 12.26], [0.72, 13.47, 12.55], [3.52, 12.43, 13.01], [2.8, 8.04, 13.32], [4.1, 9.24, 13.57], [1.51, 10.84, 14.36], [2.8, 12.05, 14.6], [2.09, 7.65, 14.91], [2.09, 13.49, 15.38], [4.1, 11.43, 15.67], [0.0, 9.18, 15.88], [0.0, 13.19, 17.16], [1.51, 10.95, 17.38], [3.52, 8.88, 17.67], [0.72, 7.84, 18.13], [2.8, 10.33, 18.44], [4.1, 11.53, 18.69], [1.51, 13.13, 19.48], [0.0, 7.46, 19.72], [2.09, 9.94, 20.03], [4.89, 8.9, 20.5], [4.1, 13.72, 20.79], [0.0, 11.47, 21.0], [2.84, 8.6, 22.26], [1.49, 13.27, 22.5], [3.45, 11.09, 22.64], [0.8, 10.15, 23.71], [2.83, 12.56, 23.45], [1.44, 6.9, 23.66], [4.89, 8.12, 24.92], [0.39, 9.45, 25.29], [2.28, 12.28, 25.1], [5.1, 10.59, 26.34], [1.87, 9.01, 26.21], [2.92, 6.51, 25.8], [1.96, 0.71, 39.1], [4.76, 0.44, 39.1], [0.65, 13.32, 38.4], [3.45, 1.58, 38.4], [5.15, 2.67, 37.72], [2.34, 3.05, 37.72], [3.65, 0.82, 36.67], [0.84, 0.32, 36.67], [2.47, 13.15, 35.97], [5.28, 1.75, 35.97], [1.31, 2.6, 35.22], [4.11, 3.13, 35.22], [5.47, 0.84, 34.2], [2.65, 0.3, 34.21], [4.31, 13.18, 33.47], [1.5, 1.72, 33.47], [3.15, 2.59, 32.75], [0.36, 3.16, 32.76], [1.66, 0.84, 31.71], [4.47, 0.27, 31.71], [0.5, 13.16, 30.98], [3.31, 1.71, 31.0], [5.01, 2.58, 30.4], [2.19, 3.19, 30.28], [3.4, 0.79, 29.28], [0.58, 0.34, 29.24], [2.4, 13.07, 28.59], [5.19, 1.87, 28.66], [1.1, 2.52, 27.87], [3.96, 3.04, 28.03], [1.96, 5.29, 39.1], [4.76, 5.03, 39.1], [0.65, 4.15, 38.4], [3.45, 6.16, 38.4], [5.15, 7.26, 37.72], [2.34, 7.64, 37.72], [3.65, 5.4, 36.67], [0.84, 4.91, 36.67], [2.47, 3.98, 35.97], [5.28, 6.33, 35.97], [1.31, 7.18, 35.22], [4.11, 7.71, 35.22], [5.47, 5.43, 34.2], [2.65, 4.89, 34.21], [4.31, 4.01, 33.47], [1.5, 6.3, 33.47], [3.15, 7.17, 32.72], [0.35, 7.73, 32.72], [1.68, 5.46, 31.7], [4.48, 4.89, 31.71], [0.54, 4.05, 31.0], [3.33, 6.3, 30.94], [5.0, 7.17, 30.28], [2.22, 7.77, 30.22], [3.46, 5.4, 29.17], [0.66, 4.86, 29.19], [2.35, 3.86, 28.47], [5.2, 6.38, 28.56], [1.14, 7.14, 27.85], [3.95, 7.65, 27.86], [1.96, 9.88, 39.1], [4.76, 9.61, 39.1], [0.65, 8.73, 38.4], [3.45, 10.75, 38.4], [5.15, 11.84, 37.72], [2.34, 12.22, 37.72], [3.65, 9.99, 36.67], [0.84, 9.49, 36.67], [2.47, 8.57, 35.97], [5.28, 10.92, 35.97], [1.31, 11.77, 35.22], [4.11, 12.3, 35.22], [5.47, 10.01, 34.2], [2.65, 9.47, 34.21], [4.31, 8.59, 33.47], [1.5, 10.89, 33.47], [3.16, 11.74, 32.73], [0.34, 12.3, 32.74], [1.68, 10.01, 31.7], [4.49, 9.45, 31.7], [0.54, 8.63, 30.95], [3.34, 10.84, 30.96], [5.0, 11.7, 30.25], [2.17, 12.28, 30.3], [3.49, 10.01, 29.15], [0.69, 9.48, 29.15], [2.33, 8.52, 28.44], [5.16, 10.99, 28.46], [1.12, 11.94, 27.9], [3.93, 12.35, 27.86]], "relaxed_positions_A": [[2.88, 1.78, 7.09], [1.74, 6.6, 6.98], [3.43, 4.28, 7.32], [0.66, 3.11, 7.88], [2.85, 5.77, 8.08], [1.44, 13.74, 8.35], [4.27, 1.68, 9.29], [5.61, 2.86, 9.49], [2.08, 5.41, 9.66], [4.91, 4.32, 10.24], [1.31, 2.25, 10.54], [2.81, 13.74, 10.76], [2.8, 4.03, 12.04], [4.31, 1.78, 12.26], [3.52, 6.6, 12.55], [0.72, 5.56, 13.01], [0.0, 1.16, 13.32], [1.3, 2.37, 13.57], [4.31, 3.97, 14.36], [0.0, 5.17, 14.6], [4.89, 0.78, 14.91], [4.89, 6.61, 15.38], [1.3, 4.55, 15.67], [2.8, 2.3, 15.88], [2.8, 6.31, 17.16], [4.31, 4.07, 17.38], [0.72, 2.01, 17.67], [3.52, 0.96, 18.13], [0.0, 3.45, 18.44], [1.3, 4.65, 18.69], [4.31, 6.25, 19.48], [2.8, 0.58, 19.72], [4.89, 3.06, 20.03], [2.09, 2.02, 20.5], [1.3, 6.84, 20.79], [2.8, 4.59, 21.0], [5.56, 1.78, 22.34], [4.19, 6.34, 22.66], [0.64, 4.35, 22.64], [3.34, 3.06, 23.63], [0.05, 5.78, 23.53], [4.22, 13.64, 23.59], [1.03, 1.81, 24.78], [2.59, 2.59, 25.17], [5.27, 5.27, 25.16], [2.39, 4.06, 26.22], [3.55, 1.36, 25.98], [5.52, 13.31, 25.86], [0.08, 8.66, 7.09], [4.54, 13.47, 6.98], [0.62, 11.16, 7.32], [3.47, 9.98, 7.88], [0.04, 12.64, 8.08], [4.25, 6.87, 8.35], [1.47, 8.56, 9.29], [2.8, 9.73, 9.49], [4.88, 12.29, 9.66], [2.1, 11.19, 10.24], [4.11, 9.12, 10.54], [0.0, 6.86, 10.76], [0.0, 10.91, 12.04], [1.51, 8.66, 12.26], [0.72, 13.47, 12.55], [3.52, 12.43, 13.01], [2.8, 8.04, 13.32], [4.1, 9.24, 13.57], [1.51, 10.84, 14.36], [2.8, 12.05, 14.6], [2.09, 7.65, 14.91], [2.09, 13.49, 15.38], [4.1, 11.43, 15.67], [0.0, 9.18, 15.88], [0.0, 13.19, 17.16], [1.51, 10.95, 17.38], [3.52, 8.88, 17.67], [0.72, 7.84, 18.13], [2.8, 10.33, 18.44], [4.1, 11.53, 18.69], [1.51, 13.13, 19.48], [0.0, 7.46, 19.72], [2.09, 9.94, 20.03], [4.89, 8.9, 20.5], [4.1, 13.72, 20.79], [0.0, 11.47, 21.0], [2.85, 8.62, 22.3], [1.47, 13.29, 22.51], [3.44, 11.1, 22.61], [0.76, 10.16, 23.61], [2.82, 12.57, 23.43], [1.43, 6.92, 23.63], [4.87, 8.1, 24.86], [0.38, 9.43, 25.2], [2.29, 12.25, 25.08], [5.12, 10.56, 26.28], [1.89, 8.98, 26.07], [2.9, 6.5, 25.75], [1.94, 0.7, 39.04], [4.74, 0.44, 39.04], [0.63, 13.31, 38.35], [3.43, 1.57, 38.35], [5.13, 2.67, 37.67], [2.32, 3.05, 37.67], [3.62, 0.81, 36.61], [0.82, 0.32, 36.61], [2.45, 13.15, 35.91], [5.26, 1.75, 35.91], [1.29, 2.6, 35.17], [4.09, 3.12, 35.17], [5.45, 0.84, 34.15], [2.63, 0.3, 34.15], [4.28, 13.18, 33.41], [1.48, 1.71, 33.42], [3.14, 2.59, 32.69], [0.35, 3.15, 32.71], [1.64, 0.84, 31.66], [4.45, 0.28, 31.66], [0.49, 13.17, 30.93], [3.3, 1.71, 30.95], [4.99, 2.59, 30.34], [2.17, 3.15, 30.23], [3.39, 0.77, 29.23], [0.59, 0.36, 29.2], [2.42, 13.06, 28.54], [5.21, 1.87, 28.58], [1.11, 2.55, 27.79], [3.95, 3.02, 28.01], [1.94, 5.29, 39.04], [4.74, 5.02, 39.04], [0.63, 4.14, 38.35], [3.43, 6.16, 38.35], [5.13, 7.25, 37.67], [2.32, 7.64, 37.67], [3.62, 5.4, 36.61], [0.82, 4.9, 36.61], [2.45, 3.98, 35.91], [5.26, 6.33, 35.91], [1.29, 7.18, 35.17], [4.09, 7.71, 35.17], [5.45, 5.43, 34.15], [2.63, 4.88, 34.15], [4.28, 4.0, 33.41], [1.48, 6.3, 33.42], [3.14, 7.18, 32.67], [0.34, 7.72, 32.68], [1.65, 5.45, 31.64], [4.46, 4.89, 31.66], [0.53, 4.04, 30.94], [3.3, 6.3, 30.9], [4.98, 7.17, 30.22], [2.19, 7.75, 30.17], [3.47, 5.4, 29.14], [0.67, 4.87, 29.13], [2.36, 3.85, 28.44], [5.21, 6.39, 28.5], [1.14, 7.18, 27.79], [3.96, 7.64, 27.82], [1.94, 9.87, 39.04], [4.74, 9.61, 39.04], [0.63, 8.73, 38.35], [3.43, 10.74, 38.35], [5.13, 11.84, 37.67], [2.32, 12.22, 37.67], [3.62, 9.98, 36.61], [0.82, 9.49, 36.61], [2.45, 8.56, 35.91], [5.26, 10.92, 35.91], [1.29, 11.77, 35.17], [4.09, 12.29, 35.17], [5.45, 10.01, 34.15], [2.63, 9.47, 34.15], [4.28, 8.59, 33.41], [1.48, 10.88, 33.42], [3.15, 11.75, 32.68], [0.33, 12.29, 32.68], [1.66, 10.0, 31.65], [4.46, 9.46, 31.64], [0.52, 8.61, 30.9], [3.33, 10.85, 30.91], [4.98, 11.73, 30.2], [2.15, 12.28, 30.26], [3.5, 10.01, 29.11], [0.7, 9.48, 29.1], [2.34, 8.51, 28.41], [5.15, 10.99, 28.42], [1.12, 11.92, 27.89], [3.93, 12.32, 27.78]], "largest_force_eV_per_A": 0.062}, "run_times": ["structure search with the learned potential PET-MAD and D3 (186 atoms): 590 s on 16 vCPUs (AMD EPYC).", "r²SCAN+rVV10 potentials and edges of a bulk crystal in our DFT code (12 atoms): 6 s on 16 vCPUs (AMD EPYC).", "HSE06 band edges of a bulk crystal in our DFT code (12 atoms): 25 s on 16 vCPUs (Intel Xeon).", "r²SCAN+rVV10 relaxation of a slab in our DFT code, 3 runs (90 to 186 atoms): 138 to 961 s each on 16 vCPUs (AMD EPYC, Intel Xeon).", "r²SCAN+rVV10 single point of a slab in our DFT code, 3 runs (90 to 186 atoms): 64 to 336 s each on 16 vCPUs (AMD EPYC, Intel Xeon)."]}